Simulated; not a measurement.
{"formula": "La3Pt2Sn3", "space_group": "Cmcm", "property": "plasma frequency and Fermi velocity", "method": {"name": "r²SCAN", "program": "The DFT code and BoltzTraP2 26.3.1", "known_error": "In our tests on 28 metals, its plasma frequencies missed the measured ones by 13% in the median and were mostly too high, most of all in the magnets Fe and FeSn, at 1.7 and 2.6 times the measured."}, "notes": ["BoltzTraP2 interpolated the bands from 620 irreducible k-points. The sums over the Fermi surface are at 300 K, without spin–orbit coupling. The plasma frequency is Drude's, unscreened. All electrons are taken to have one mean free path λ, which isn't calculated. Correlations that make electrons heavier are left out."], "values": {"plasma_frequency_eV": 2.43, "rms_fermi_velocity_1e5_m_per_s": 4.24, "resistivity_times_mean_free_path_1e-16_ohm_m2": 37.2, "lowest_plasma_frequency_eV": 1.77, "highest_plasma_frequency_eV": 2.91, "resistivity_times_mean_free_path_along_best_axis_1e-16_ohm_m2": 27.9, "resistivity_times_mean_free_path_along_worst_axis_1e-16_ohm_m2": 64.5}, "structure": {"cell": {"a": 4.697, "b": 11.313, "c": 15.823}, "sites": [["La", "4c", 0, 0.134, 0.25], ["La", "8f", 0, 0.4117, 0.1088], ["Pt", "8f", 0, 0.3073, 0.6068], ["Sn", "4c", 0, 0.8358, 0.25], ["Sn", "8f", 0, 0.1283, 0.0338]], "relaxed_in": "r²SCAN", "starting_structure": "a guess, made by putting other elements into a known structure and scaling its cell"}, "ground_state": {"method": "r²SCAN", "program": "dft", "energy_above_hull_meV_per_atom": 13, "magnetic_order": "none"}, "notes_on_the_results": {"notes": ["The plasma frequency is 2.91 eV along a, 2.48 along b and 1.77 along c, with a root mean square of 2.43. On their own k-mesh, these sums have 0.33 states per eV and atom at the Fermi level.", "The resistivity times λ is 27.9 × 10⁻¹⁶ Ω m² along a, 34.3 along b and 64.5 along c, with a harmonic mean of 37.2."]}, "run_times": {"this_property": ["r²SCAN single point with band energies, 7 runs (16 atoms, 120 k-points): from 35 s (bands at 42 k-points) to 3.0 min (bands at 320 k-points) on 16 vCPUs, summing to 9.6 min.", "BoltzTraP2, band interpolation and Boltzmann transport, 4 runs (16 atoms, 8 bands): from 3 s (42 irreducible k-points) to 4 s (620 irreducible k-points) on 4 vCPUs (AMD EPYC), summing to 14 s.", "Together these used 2.6 vCPU-hours."]}}